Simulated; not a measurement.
{"series": "Interstitials diffusing along the Σ11 (332)[1-10] symmetric tilt boundary of Si (diamond)", "what_changes": "the moving element or its charge", "about": "These values are gathered from the members' own records, and the series may have further members that aren't given here. A pair of members is compared in the methods that have both. The methods disagree on it if two put it in opposite orders, each by more than any stated margin, and it's otherwise too close to tell if one is within that margin. Signs are counted likewise. A percentage is null where the mean size is within the margin. Agreement between methods doesn't show that they're right.", "quantities": [{"quantity": "migration barrier in the easiest direction, in eV", "methods_and_checks": ["r²SCAN forms and saddles in the DFT code, from a learned potential's search, with the other methods as single points on those structures, scaled to their own lattices. They're at 0 K, with one defect in a small periodic cell. Each migration barrier counts from the lowest state in its own cell, so a boundary that binds the mover can have a higher one than the crystal and still carry more. A migration barrier leaves out the cost of forming the defect. A charged cell has no correction for its images. DD-PBE0 is a dielectric-dependent hybrid, whose share of exact exchange, 0.085, is one over r²SCAN's electronic permittivity of the host. Too few measurements could be compared to pass or fail our migration barriers in semiconductors. The mean error of r²SCAN was 1.39 eV for 5 activation energies of guests in polycrystalline Si, two of them of one guest (51% of their size, with 4 of ours too low). A dopant's measured one includes the cost of forming the defect that carries it, which a migration barrier doesn't. Counted instead from the dopant on its site, as we did only afterwards, As's two values are 30 and 33% too low."], "members": [{"member": "H as an interstitial, at charge +1", "r²SCAN": 0.76, "HSE06": 0.76, "DD-PBE0": 0.72, "PBEsol": 0.54}, {"member": "B as an interstitial, or on a site beside an interstitial Si atom, at charge +1", "r²SCAN": 1.07, "HSE06": 1.19, "DD-PBE0": 1.17, "PBEsol": 1.37}, {"member": "B as an interstitial, or on a site beside an interstitial Si atom, at charge 0", "note": "For B as an interstitial, or on a site beside an interstitial Si atom, at the boundary: in DD-PBE0, the program doubts its electronic state at its highest point along [1-10].", "r²SCAN": 1.03, "HSE06": 1.24, "DD-PBE0": 1.07, "PBEsol": 0.81}], "agreement": {"margin": 0.05, "all methods": {"on_each_member's_sign": {"agree": 3, "disagree": 0}, "on_each_pair's_order": {"agree": 2, "disagree": 0, "too_close_to_tell": 1}}, "HSE06 against r²SCAN": {"on_each_member's_sign": {"agree": 3, "disagree": 0}, "on_each_pair's_order": {"agree": 2, "disagree": 0, "too_close_to_tell": 1}, "mean_difference": 0.11, "mean_absolute_difference_as_percent_of_the_mean_size": 11.5, "mean_absolute_difference_in_changes_between_members_as_percent_of_their_mean_size": 67.7}, "DD-PBE0 against r²SCAN": {"on_each_member's_sign": {"agree": 3, "disagree": 0}, "on_each_pair's_order": {"agree": 2, "disagree": 0, "too_close_to_tell": 1}, "mean_difference": 0.0333, "mean_absolute_difference_as_percent_of_the_mean_size": 6.3, "mean_absolute_difference_in_changes_between_members_as_percent_of_their_mean_size": 45.2}, "PBEsol against r²SCAN": {"on_each_member's_sign": {"agree": 3, "disagree": 0}, "on_each_pair's_order": {"agree": 2, "disagree": 0, "too_close_to_tell": 1}, "mean_difference": -0.0467, "mean_absolute_difference_as_percent_of_the_mean_size": 25.9, "mean_absolute_difference_in_changes_between_members_as_percent_of_their_mean_size": 167.7}}}, {"quantity": "migration barrier in the easiest direction less the perfect crystal's, in eV", "methods_and_checks": ["r²SCAN forms and saddles in the DFT code, from a learned potential's search, with the other methods as single points on those structures, scaled to their own lattices. They're at 0 K, with one defect in a small periodic cell. Each migration barrier counts from the lowest state in its own cell, so a boundary that binds the mover can have a higher one than the crystal and still carry more. A migration barrier leaves out the cost of forming the defect. A charged cell has no correction for its images. DD-PBE0 is a dielectric-dependent hybrid, whose share of exact exchange, 0.085, is one over r²SCAN's electronic permittivity of the host. Too few measurements could be compared to pass or fail our migration barriers in semiconductors. The mean error of r²SCAN was 1.39 eV for 5 activation energies of guests in polycrystalline Si, two of them of one guest (51% of their size, with 4 of ours too low). A dopant's measured one includes the cost of forming the defect that carries it, which a migration barrier doesn't. Counted instead from the dopant on its site, as we did only afterwards, As's two values are 30 and 33% too low."], "members": [{"member": "H as an interstitial, at charge +1", "r²SCAN": 0.28, "HSE06": 0.26, "DD-PBE0": 0.26, "PBEsol": 0.23}, {"member": "B as an interstitial, or on a site beside an interstitial Si atom, at charge +1", "r²SCAN": 0.34, "HSE06": 0.43, "DD-PBE0": 0.35, "PBEsol": 0.24}, {"member": "B as an interstitial, or on a site beside an interstitial Si atom, at charge 0", "note": "For B as an interstitial, or on a site beside an interstitial Si atom, at the boundary: in DD-PBE0, the program doubts its electronic state at its highest point along [1-10]. For B as an interstitial, or on a site beside an interstitial Si atom, in the perfect crystal: in r²SCAN, HSE06, DD-PBE0 and PBEsol, its lowest form has a filled level above the crystal's conduction edge, so the defect's own charge there may not be the cell's. For B as an interstitial, or on a site beside an interstitial Si atom, in the perfect crystal: in DD-PBE0, the program doubts its electronic state at its lowest form.", "r²SCAN": 0.76, "HSE06": 0.92, "DD-PBE0": 0.68, "PBEsol": 0.08}], "agreement": {"margin": 0.05, "all methods": {"on_each_member's_sign": {"agree": 3, "disagree": 0}, "on_each_pair's_order": {"agree": 0, "disagree": 2, "too_close_to_tell": 1}}, "HSE06 against r²SCAN": {"on_each_member's_sign": {"agree": 3, "disagree": 0}, "on_each_pair's_order": {"agree": 3, "disagree": 0}, "mean_difference": 0.0767, "mean_absolute_difference_as_percent_of_the_mean_size": 19.6, "mean_absolute_difference_in_changes_between_members_as_percent_of_their_mean_size": 37.5}, "DD-PBE0 against r²SCAN": {"on_each_member's_sign": {"agree": 3, "disagree": 0}, "on_each_pair's_order": {"agree": 3, "disagree": 0}, "mean_difference": -0.03, "mean_absolute_difference_as_percent_of_the_mean_size": 8.0, "mean_absolute_difference_in_changes_between_members_as_percent_of_their_mean_size": 18.7}, "PBEsol against r²SCAN": {"on_each_member's_sign": {"agree": 3, "disagree": 0}, "on_each_pair's_order": {"agree": 0, "disagree": 2, "too_close_to_tell": 1}, "mean_difference": -0.277, "mean_absolute_difference_as_percent_of_the_mean_size": 60.1, "mean_absolute_difference_in_changes_between_members_as_percent_of_their_mean_size": 131.2}}}]}